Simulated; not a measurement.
{"formula": "Ca3V2O3S4", "space_group": "P6_3", "property": "magnetic ground state among collinear orders", "method": {"name": "r²SCAN", "program": "dft", "known_error": "On insulators without a U in our tests, it told rightly whether a magnet has a net moment or is an antiferromagnet in 124 of 135, missed measured ordered moments by 0.4 μB on average, and gave an order to 9 of 22 that really have none. Its competing phases and elements may have used one too. Put on one zero, their energies agreed within 0.13 meV per atom in nine of ten, but about one magnetic run in fifty ended in another state."}, "notes": ["The moments are spins alone, and a site's is that within a sphere whose radius is about 0.4 of its atom's shortest bond.", "A label such as V1 counts that element's sites, in the structure's order."], "caution": "Some of these results are doubtful; see the notes after them.", "structure": {"cell": {"a": 9.243, "c": 5.791}, "sites": [["Ca", "6c", 0.0582, 0.3765, 0], ["V", "2a", 0, 0, 0.2825], ["V", "2b", "1/3", "2/3", 0.6271], ["O", "6c", 0.1375, 0.5961, 0.7294], ["S", "2b", "1/3", "2/3", 0.2442], ["S", "6c", 0.0331, 0.2273, 0.5329]], "relaxed_in": "r²SCAN", "starting_structure": "a guess, made by putting other elements into another crystal's structure, and relaxing or resizing it with learned potentials"}, "values": {"magnetic_order": "ferromagnetic", "kind_of_order_is_decided_in_this_method": false, "net_moment_μB_per_formula_unit": 2.0, "magnetisation_T": 0.11, "site_moments_μB": {"V1": 1.7}, "list_of_orders_from_another_structure_or_filling": [{"order": "parallel spins", "energy_meV_per_magnetic_atom": 0}, {"order": "spins opposed in none of the V1–V1 pairs at 2.90 Å and half at 9.24 Å", "energy_meV_per_magnetic_atom": 0.2}, {"order": "spins opposed in half of the V1–V1 pairs at 2.90 Å and all at 9.24 Å", "energy_meV_per_magnetic_atom": 16.3}, {"order": "spins opposed in all of the V1–V1 pairs at 2.90 Å and none at 9.24 Å", "energy_meV_per_magnetic_atom": 65}]}, "ground_state": {"method": "r²SCAN", "program": "dft", "energy_above_hull_meV_per_atom": 28}, "notes_on_the_results": {"notes": ["By their coarse meshes of k-points, the list's energies can be several meV off.", "The runs in the list of orders had another structure, spin state or filling of the orbitals than the ground state, so their energies don't measure the coupling of its spins.", "The magnetic order is undecided, since the lowest states are too close to rank with confidence. One of them has opposed spins and no net moment, and the values are for another.", "This is the lowest state found from 16 collinear starts. The list's distances and energies, per magnetic atom, are from rougher runs with fewer k-points, on one structure close to the final one. With the two compared states relaxed and with the full k-points, the best other state lies 0.2 meV per magnetic atom higher. The atoms that count as magnetic here are half of the V.", "Parallel spins gain 20 meV per magnetic atom on leaving the crystal's symmetry, under which the electrons share a degenerate level's orbitals equally. That comes from filling some of those orbitals rather than others, together with the distortion, and mostly from the filling if the atoms hardly move.", "A distortion to a lower symmetry shifts atoms by up to 0.01 Å, which is averaged out in the structure that is given.", "Without a U, the gap in r²SCAN of a compound with moments on an open d shell can be several times too narrow."]}}